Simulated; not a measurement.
{"material": "Fd-3m Si(110) on Pnma MoO₃(100)", "family": "junctions of semiconductors and insulators", "design": {"substrate": "MoO3", "film": "Si", "fit": 1}, "method": "One abrupt interface between two stoichiometric slabs in vacuum, at 0 K, with the film strained to the substrate. Each crystal was relaxed beforehand in r²SCAN+rVV10 in VASP. The learned potential PET-MAD ranked its faces and endings, and with D3 chose the arrangement, and but for a ferromagnet set the film's thinning and inner displacements and each slab's far face, which DFT holds as they are. r²SCAN+rVV10 in our DFT code (PAW, 480 eV, dipole correction) relaxed up to 6 Å on each side of the interface, and the same atoms of each slab alone, for up to three pairs of endings. The values are those of the pair with the highest work of separation less what its two cuts cost in the potential. Band edges are those of the unstrained bulk crystals in HSE06, plus any spin–orbit shift from r²SCAN in VASP, lined up by the atoms' potentials in each slab's middle, and followed to the interface along any field there.", "check_against_measurements": {"summary": "The valence offsets were compared with published measurements on 103 pairs, whatever face was measured, and the conduction offsets on 40, many of them derived from measured gaps. They were 0.91 and 0.93 eV off (root mean square). Half of the valence offsets were within 0.38 eV, but 19 missed by over 1 eV, and the worst by 3.9 eV. Sorted afterwards, those with a face that is said to be made neutral by a partly filled plane, or with a warning of a field, did no better than predicting no change, and those with a gap of over 6 eV were about 1.2 eV off. The work and the dipole are unchecked. About a fifth of the library was added after this comparison: most of its magnets, ordered alloys and semimetals, every crystal of over 24 atoms, and those with Pr, Nd or a noble gas.", "properties": {"valence offset": {"bar": "missed, with a mean error in a change of 0.92 eV, against a bar of 0.35 and 1.76 for predicting no change", "least_change_taken_as_resolved": "0.95 eV"}, "conduction offset": {"bar": "missed, with a mean error in a change of 0.70 eV, against a bar of 0.35 and 1.42 for predicting no change", "least_change_taken_as_resolved": "0.95 eV"}}}, "known_limit": "Our DFT code often warns that a k-mesh, which is shifted off Γ, lacks the crystal's symmetry. For 107 bulk crystals with that warning, the HSE06 gaps were within 0.1 eV of VASP's. Its effect on the slabs is untested. A slab of diamond, Si, Ge or a Si–Ge alloy has its far face, away from the interface, capped with hydrogen, which the counts of atoms include.", "warnings": ["Nothing tests whether the two crystals would react, or whether this interface could be grown. Other faces, endings or oxygen contents can give very different values."], "caution": "Some of these results are doubtful; see the notes after them.", "substrate": {"formula": "MoO3", "space_group": "Pnma", "lattice_lengths_A": [13.616, 3.687, 3.901], "face": "(100)", "cells_in_the_ending": 1, "outer_planes_before_relaxing": "O, MoO at 1.8 Å, O at 2.2 Å", "hse06_gap_eV": 3.2, "spin_orbit_coupling_included": true, "bare_ionisation_energy_eV": 9.56, "bare_electron_affinity_eV": 6.35}, "film": {"formula": "Si", "space_group": "Fd-3m", "lattice_lengths_A": [5.431, 5.431, 5.431], "face": "(110)", "cells_in_the_ending": 1, "outer_planes_before_relaxing": "Si₂, Si₂ at 1.9 Å", "hse06_gap_eV": 1.12, "spin_orbit_coupling_included": false, "bare_ionisation_energy_eV": 5.62, "bare_electron_affinity_eV": 4.51}, "fit": "2 cells of Si(110) on 3 of MoO₃(100), with [1-10] along [001], in 43.2 Å² and 124 atoms; the film is strained by +1.8% and +1.6% in the plane and −0.8% along its normal", "values": {"valence_offset_eV": 2.33, "conduction_offset_eV": 0.24, "work_of_separation_J_per_m2": 1.68, "shortest_distance_across_A": 1.63, "interface_dipole_eV": -1.61, "alignment": "staggered (type II), with the lower conduction edge in MoO₃ and the higher valence edge in Si"}, "standard_errors": {}, "definitions": {"valence_offset_eV": "The film's valence edge less the substrate's.", "conduction_offset_eV": "The film's conduction edge less the substrate's.", "work_of_separation_J_per_m2": "The energy to part the interface into two relaxed slabs, with the film still strained.", "shortest_distance_across_A": "The shortest distance between an atom of the substrate and one of the film.", "interface_dipole_eV": "How far joining raises the film's levels against the substrate's, from where a common vacuum level puts them."}, "search": ["the learned potential PET-MAD, with D3's dispersion, relaxed 32 placings, and has a work of separation of 1.92 J/m² for this one", "MoO₃ ends, before relaxing and in one cell of its face, in O, MoO at 1.8 Å, O at 2.2 Å", "Si ends, before relaxing and in one cell of its face, in Si₂, Si₂ at 1.9 Å"], "other_endings": [], "bonding": "shortest distance across 1.63 Å (Si–O, the film's atom first); contacts within 1.17 times their covalent radii and 0.7 Å of both atoms' shortest: Si–O 7.0 per nm² at 1.63–1.69 Å", "structure": {"cell_A": [[0.0, 3.901, 0.0], [-11.061, 0.0, 0.0], [0.0, 0.0, 57.6]], "symbols": "O Mo O O O O Mo O O Mo O O O O Mo O O Mo O O O O Mo O O Mo O O O O Mo O O Mo O O O O Mo O O Mo O O O O Mo O O Mo O O O O Mo O O Mo O O O O Mo O O Mo O O O O Mo O Si Si Si Si Si Si Si Si Si Si Si Si Si Si Si Si Si Si Si Si Si Si Si Si H H Si Si Si Si Si Si Si Si Si Si Si Si Si Si Si Si Si Si Si Si Si Si Si Si H H", "substrate_atoms": 72, "positions_from_the_learned_potential_A": [[-6.45, 0.11, 7.12], [-6.45, 0.28, 8.78], [-6.46, 2.02, 8.99], [-4.61, 3.89, 9.32], [-6.46, 0.0, 11.15], [-4.61, 1.88, 11.45], [-4.61, 3.61, 11.68], [-4.61, 3.77, 13.35], [-6.45, 1.82, 13.94], [-6.45, 1.65, 15.61], [-6.45, 3.82, 15.83], [-4.61, 1.95, 16.14], [-6.45, 1.95, 17.96], [-4.61, 0.08, 18.27], [-4.61, 2.25, 18.49], [-4.61, 2.08, 20.15], [-6.45, 0.13, 20.75], [-6.44, 0.31, 22.4], [-6.44, 2.07, 22.66], [-4.66, 0.08, 23.17], [-6.46, 0.06, 25.36], [-4.6, 2.06, 25.24], [-4.58, 3.82, 25.29], [-4.08, 0.26, 27.09], [-2.77, 0.11, 7.12], [-2.77, 0.28, 8.78], [-2.77, 2.02, 8.99], [-0.93, 3.89, 9.32], [-2.77, 0.0, 11.15], [-0.93, 1.88, 11.45], [-0.92, 3.61, 11.68], [-0.92, 3.77, 13.35], [-2.77, 1.82, 13.94], [-2.77, 1.65, 15.61], [-2.77, 3.82, 15.83], [-0.92, 1.95, 16.14], [-2.77, 1.95, 17.96], [-0.92, 0.08, 18.27], [-0.92, 2.25, 18.49], [-0.92, 2.08, 20.15], [-2.77, 0.13, 20.75], [-2.78, 0.28, 22.41], [-2.82, 2.03, 22.64], [-0.94, 3.87, 22.92], [-2.68, 3.89, 24.75], [-0.91, 1.72, 25.01], [-0.9, 3.45, 25.11], [-0.92, 3.37, 26.97], [-10.14, 0.11, 7.12], [-10.14, 0.28, 8.78], [-10.14, 2.02, 8.99], [-8.3, 3.89, 9.32], [-10.14, 0.0, 11.15], [-8.3, 1.88, 11.45], [-8.3, 3.61, 11.68], [-8.3, 3.77, 13.35], [-10.14, 1.82, 13.94], [-10.14, 1.65, 15.61], [-10.14, 3.82, 15.83], [-8.3, 1.95, 16.14], [-10.14, 1.95, 17.96], [-8.3, 0.08, 18.27], [-8.3, 2.25, 18.49], [-8.3, 2.08, 20.15], [-10.14, 0.13, 20.75], [-10.14, 0.29, 22.4], [-10.1, 2.04, 22.62], [-8.24, 0.08, 23.1], [-10.21, 3.87, 24.66], [-8.29, 1.99, 25.12], [-8.31, 3.73, 25.18], [-8.93, 0.22, 26.93], [-9.84, 0.62, 49.23], [-0.1, 2.56, 49.23], [-7.06, 2.56, 47.37], [-8.41, 0.61, 47.37], [-9.82, 0.61, 45.47], [-0.12, 2.56, 45.47], [-7.05, 2.55, 43.57], [-8.42, 0.6, 43.57], [-9.81, 0.6, 41.67], [-0.12, 2.55, 41.67], [-7.05, 2.55, 39.76], [-8.42, 0.6, 39.76], [-9.81, 0.6, 37.86], [-0.12, 2.55, 37.86], [-7.05, 2.55, 35.95], [-8.42, 0.6, 35.95], [-9.81, 0.6, 34.05], [-0.12, 2.55, 34.05], [-7.1, 2.57, 32.18], [-8.46, 0.62, 32.11], [-9.84, 0.59, 30.16], [-0.14, 2.54, 30.15], [-6.98, 2.42, 28.56], [-8.24, 0.45, 28.4], [-9.01, 0.62, 50.48], [-0.93, 2.57, 50.48], [-4.31, 0.62, 49.23], [-5.63, 2.56, 49.23], [-1.53, 2.56, 47.37], [-2.88, 0.61, 47.37], [-4.29, 0.61, 45.47], [-5.65, 2.56, 45.47], [-1.52, 2.55, 43.57], [-2.88, 0.6, 43.57], [-4.28, 0.6, 41.67], [-5.65, 2.55, 41.67], [-1.52, 2.55, 39.76], [-2.88, 0.6, 39.76], [-4.28, 0.6, 37.86], [-5.65, 2.55, 37.86], [-1.52, 2.55, 35.95], [-2.88, 0.6, 35.95], [-4.28, 0.6, 34.05], [-5.65, 2.55, 34.05], [-1.48, 2.55, 32.12], [-2.84, 0.6, 32.17], [-4.3, 0.65, 30.35], [-5.61, 2.58, 30.37], [-1.67, 2.72, 28.33], [-3.09, 0.68, 28.35], [-3.48, 0.62, 50.48], [-6.46, 2.57, 50.48]], "relaxed_positions_A": [[-6.45, 0.11, 7.12], [-6.45, 0.28, 8.78], [-6.46, 2.02, 8.99], [-4.61, 3.89, 9.32], [-6.46, 0.0, 11.15], [-4.61, 1.88, 11.45], [-4.61, 3.61, 11.68], [-4.61, 3.77, 13.35], [-6.45, 1.82, 13.94], [-6.45, 1.65, 15.61], [-6.45, 3.82, 15.83], [-4.61, 1.95, 16.14], [-6.45, 1.95, 17.96], [-4.61, 0.08, 18.27], [-4.61, 2.25, 18.49], [-4.61, 2.08, 20.15], [-6.45, 0.13, 20.75], [-6.44, 0.25, 22.41], [-6.43, 2.06, 22.65], [-4.65, 0.1, 23.18], [-6.46, 0.05, 25.37], [-4.61, 2.05, 25.24], [-4.59, 3.8, 25.26], [-4.18, 0.31, 27.13], [-2.77, 0.11, 7.12], [-2.77, 0.28, 8.78], [-2.77, 2.02, 8.99], [-0.93, 3.89, 9.32], [-2.77, 0.0, 11.15], [-0.93, 1.88, 11.45], [-0.92, 3.61, 11.68], [-0.92, 3.77, 13.35], [-2.77, 1.82, 13.94], [-2.77, 1.65, 15.61], [-2.77, 3.82, 15.83], [-0.92, 1.95, 16.14], [-2.77, 1.95, 17.96], [-0.92, 0.08, 18.27], [-0.92, 2.25, 18.49], [-0.92, 2.08, 20.15], [-2.77, 0.13, 20.75], [-2.77, 0.23, 22.42], [-2.82, 2.03, 22.64], [-0.94, 3.93, 22.94], [-2.67, 3.88, 24.8], [-0.89, 1.74, 25.09], [-0.9, 3.48, 25.19], [-0.88, 3.37, 27.04], [-10.14, 0.11, 7.12], [-10.14, 0.28, 8.78], [-10.14, 2.02, 8.99], [-8.3, 3.89, 9.32], [-10.14, 0.0, 11.15], [-8.3, 1.88, 11.45], [-8.3, 3.61, 11.68], [-8.3, 3.77, 13.35], [-10.14, 1.82, 13.94], [-10.14, 1.65, 15.61], [-10.14, 3.82, 15.83], [-8.3, 1.95, 16.14], [-10.14, 1.95, 17.96], [-8.3, 0.08, 18.27], [-8.3, 2.25, 18.49], [-8.3, 2.08, 20.15], [-10.14, 0.13, 20.75], [-10.14, 0.24, 22.41], [-10.1, 2.03, 22.61], [-8.23, 0.1, 23.12], [-10.21, 3.86, 24.64], [-8.29, 1.98, 25.16], [-8.32, 3.71, 25.19], [-9.0, 0.23, 26.94], [-9.84, 0.63, 49.28], [-0.11, 2.57, 49.28], [-7.06, 2.57, 47.41], [-8.42, 0.62, 47.41], [-9.82, 0.62, 45.52], [-0.12, 2.57, 45.52], [-7.06, 2.56, 43.62], [-8.42, 0.61, 43.62], [-9.82, 0.61, 41.72], [-0.13, 2.56, 41.72], [-7.06, 2.56, 39.81], [-8.42, 0.61, 39.81], [-9.82, 0.61, 37.91], [-0.13, 2.56, 37.91], [-7.06, 2.56, 36.0], [-8.42, 0.61, 36.0], [-9.82, 0.61, 34.09], [-0.13, 2.56, 34.1], [-7.11, 2.58, 32.23], [-8.47, 0.62, 32.15], [-9.82, 0.59, 30.19], [-0.16, 2.54, 30.17], [-6.99, 2.4, 28.56], [-8.24, 0.43, 28.38], [-9.01, 0.63, 50.53], [-0.94, 2.57, 50.53], [-4.31, 0.63, 49.28], [-5.64, 2.57, 49.28], [-1.53, 2.57, 47.41], [-2.89, 0.62, 47.41], [-4.29, 0.62, 45.52], [-5.66, 2.57, 45.52], [-1.53, 2.56, 43.62], [-2.89, 0.61, 43.62], [-4.29, 0.61, 41.72], [-5.66, 2.56, 41.72], [-1.53, 2.56, 39.81], [-2.89, 0.61, 39.81], [-4.29, 0.61, 37.91], [-5.66, 2.56, 37.91], [-1.53, 2.56, 36.0], [-2.89, 0.61, 36.0], [-4.29, 0.61, 34.09], [-5.66, 2.56, 34.1], [-1.49, 2.55, 32.16], [-2.85, 0.6, 32.21], [-4.32, 0.66, 30.38], [-5.65, 2.58, 30.41], [-1.71, 2.73, 28.36], [-3.15, 0.68, 28.34], [-3.48, 0.63, 50.53], [-6.47, 2.57, 50.53]], "largest_force_eV_per_A": 0.041}, "notes_on_the_results": {"warnings": ["Alone, the slab of Si has states deep in its gap, as a face that isn't fully reconstructed does. Its bare levels, the dipole and the work may therefore be far from a real surface's.", "The joined cell has next to no gap in r²SCAN, so the offsets depend on how the states there are filled."]}, "run_times": ["structure search with the learned potential PET-MAD and D3 (124 atoms): 332 s on 16 vCPUs (AMD EPYC).", "r²SCAN+rVV10 potentials and edges of a bulk crystal in our DFT code, 2 runs (2 to 16 atoms): 5 to 6 s each on 16 vCPUs (AMD EPYC, Intel Xeon).", "HSE06 band edges of a bulk crystal in our DFT code, 2 runs (2 to 16 atoms): 6 to 13 s each on 16 vCPUs (Intel Xeon).", "r²SCAN+rVV10 relaxation of a slab in our DFT code, 3 runs (52 to 124 atoms): 43 to 623 s each on 16 vCPUs (AMD EPYC).", "r²SCAN+rVV10 single point of a slab in our DFT code, 3 runs (52 to 124 atoms): 15 to 84 s each on 16 vCPUs (AMD EPYC)."]}